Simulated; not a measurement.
{"property": "nucleation of a metal on a surface: a small cluster, flat against heaped", "metal": "Ir", "atoms": 3, "substrate": "α-cristobalite SiO₂(101) with 4.9 NH₂ per nm²", "series": ["Ir clusters on α-cristobalite SiO₂(101) with 4.9 NH₂ per nm², by the number of atoms", "Clusters of 3 atoms on α-cristobalite SiO₂(101) with 4.9 NH₂ per nm², by the metal", "Clusters of 3 Ir atoms, by the substrate"], "slab": "The slab was cut from the bulk crystal, with two sheets of tetrahedra. Its lowest layers are held at the bulk's places, and their cut bonds are capped with H. Its top was annealed with the learned potential PET-MAD-S 1.6, and r²SCAN+rVV10 then chose among several forms. Its cell has 120 atoms. Its top sheet keeps the crystal's tilts. So a structure in which the slab's atoms have moved far can count some of that gain as binding.", "method": "Plane-wave PAW DFT, with a dipole correction, a 2×2 k-mesh and 0.03 eV of Gaussian smearing, from which the energies are extrapolated to none. r²SCAN+rVV10 (cutoff 570 eV) chose the structures. PBEsol (510 eV) and rev-vdW-DF2 (510 eV) relaxed those again wherever they give a value, with no wider search. All are on r²SCAN+rVV10's lattice. In the DFT code each final energy had a search for lower electronic states with collinear spins, which doesn't try every magnetic order. There is no spin–orbit, zero-point or thermal term, and no vibrations were calculated. The free atom is in each method's lowest state, which needn't be the real atom's.", "search": "The learned potentials PET-MAD-S v1.6.0 and PET-OMat-S v1.0.0 (with D3) and a third one relaxed 390 random, grown and altered starts, and any that split or came within 4.3 Å of its periodic image was dropped. r²SCAN+rVV10 at 450 eV on a 1×1 k-mesh shifted off Γ began to relax 18 of their low structures, and went on with 9, of which 2 had the full settings. A potential also chose some of the relaxations' steps, but every structure here ends on DFT's own forces (at most 0.06 eV/Å, or 0.08 in the other relaxed methods).", "definitions": "A cluster is heaped if an atom sits on top of others, or stands over 1.2 Å above one and clearly further from the slab, so an upright one counts. Any other is called flat, and can be tilted, puckered or even three-dimensional. Either may be a saddle. One under which a bond of the slab has parted counts apart, as reacted. Reactions, alloying and defects weren't searched for. But for their difference, the energies are of the lower of flat and heaped, and a positive binding is a gain.", "known_errors": "This method missed our own marks against measurements. In r²SCAN+rVV10, dimers' binding on metals had a median error of 47% (0.09 eV; always guessing the measured median gives 34%), too strong in 6 of 14, with the right sign in 10 of 11 changes over 0.1 eV. Lone atoms' binding, nearly all on metals, had a median error of 26% (0.53 eV; always guessing the measured median gives 15%), too strong in 21 of 26, with the right sign in 48 of 62 changes over 0.1 eV. Whether the flat cluster of six is the lower gave the observed wetting in 50 of 59 pairs, and wrongly said 'wets' in 9 and 'does not wet' in 0, while guessing that metals alone are wetted gets 50. No nitride, silica or passivated face was among these. A search of twice the effort from another seed, on 25 random pairs of this sort, ended over 0.1 eV lower for 8 of 129 structures and as much higher for 1 (by at most 1.2 eV, or 11% of that one's binding against free atoms). It found 6 forms that the first hadn't, and missed 3. With a denser mesh (and a metal one layer thicker) or a wider sheet, the binding per atom of 12 clusters of four against free atoms moved by at most 0.09 eV (2%). Heaped less flat moved by at most 0.11 eV (10% of its mean size), but for one case whose new search missed the lowest heap, by 2.0 eV.", "doubts": ["Some of these results are doubtful; see the notes after them."], "energies_eV": {"heaped less flat, for the whole cluster (positive if flat is lower)": {"r²SCAN+rVV10": 0.42}, "binding per atom, against lone adatoms": {"r²SCAN+rVV10": 0.9}, "binding of the last atom, against a lone adatom": {"r²SCAN+rVV10": 1.97}, "energy per atom over the bulk metal": {"r²SCAN+rVV10": 3.64}, "binding per atom, against free atoms": {"r²SCAN+rVV10": 3.94}}, "changes_of_form": ["In PBEsol the flat cluster reacted with the surface.", "In rev-vdW-DF2 the flat cluster reacted with the surface."], "structures_in_r²SCAN+rVV10": {"surface_cell_ang": [[12.86, 0.0], [-2.05, 12.69]], "flat": {"shape": "planar", "raised_atoms": 0, "distances_between_neighbours_ang": [2.4, 2.4, 2.41], "each_atom's_nearest_in_the_slab_ang": ["N 2.12", "N 2.09", "N 2.06, Si 2.29"], "heights_over_the_clean_slab's_highest_atom_but_H_ang": [0.51, 0.55, 0.78], "largest_move_of_a_slab_atom_but_H_ang": 2.0, "bader_charge_e": -0.38, "atoms'_Hirshfeld_moments_muB": [1.2, 1.1, 0.7], "moment_of_the_cell_muB": 3.0, "highest_filled_and_lowest_empty_level_on_the_mesh_from_the_vacuum_eV": [-3.71, -2.93], "binding_within_the_cluster_lifted_off_and_frozen_eV": 8.0, "binding_of_that_frozen_cluster_to_the_slab_eV": 3.83, "distance_to_its_periodic_image_ang": 10.5, "atoms_from_its_middle_ang": ["Ir 0.18 -1.37 -0.11", "Ir -1.28 0.53 -0.06", "Ir 1.09 0.85 0.17"], "nearest_slab_atoms_ang": ["N 1.35 2.87 -0.17", "N -3.17 0.38 -0.94", "N 1.34 -2.99 -0.82", "Si 1.30 1.85 -1.88", "H 0.59 3.42 0.18", "H 2.33 -2.80 -0.63", "H -3.74 -0.34 -0.49", "H 1.10 -3.85 -0.32", "H -3.69 1.26 -0.90", "H 2.25 3.31 -0.01", "Si -2.75 -0.03 -2.62", "Si 1.12 -3.22 -2.56", "O 1.35 0.61 -3.05", "O -1.90 -1.39 -2.69", "O 2.81 2.46 -2.16"]}, "heaped": {"shape": "planar", "raised_atoms": 1, "distances_between_neighbours_ang": [2.35, 2.39, 2.39], "each_atom's_nearest_in_the_slab_ang": ["N 2.25, O 2.37", "H 2.61", "N 2.16"], "heights_over_the_clean_slab's_highest_atom_but_H_ang": [0.51, 2.39, 0.96], "largest_move_of_a_slab_atom_but_H_ang": 0.34, "bader_charge_e": -0.22, "atoms'_Hirshfeld_moments_muB": [0.8, 1.2, 1.0], "moment_of_the_cell_muB": 3.0, "highest_filled_and_lowest_empty_level_on_the_mesh_from_the_vacuum_eV": [-3.32, -2.51], "binding_within_the_cluster_lifted_off_and_frozen_eV": 8.07, "binding_of_that_frozen_cluster_to_the_slab_eV": 3.34, "distance_to_its_periodic_image_ang": 10.6, "atoms_from_its_middle_ang": ["Ir -1.12 0.05 -0.78", "Ir 0.00 -0.80 1.10", "Ir 1.12 0.75 -0.33"], "nearest_slab_atoms_ang": ["N 2.22 2.10 -1.62", "N -3.21 -0.66 -1.24", "O -1.92 0.96 -2.81", "H -0.05 -2.85 -0.51", "H 1.84 3.04 -1.49", "H 3.21 2.15 -1.35", "H -3.82 -0.26 -0.54", "H -3.27 -1.67 -1.19", "Si -3.24 -0.01 -2.85", "Si 2.07 1.49 -3.26", "O -0.77 -2.23 -3.26"]}}, "lone_adatom": {"binding_against_the_free_atom_eV": {"r²SCAN+rVV10": 3.04, "PBEsol": 3.8, "rev-vdW-DF2": 3.22}, "in_r²SCAN+rVV10": {"each_atom's_nearest_in_the_slab_ang": ["N 2.04, N 2.11"], "heights_over_the_clean_slab's_highest_atom_but_H_ang": [0.09], "largest_move_of_a_slab_atom_but_H_ang": 0.74, "bader_charge_e": -0.22, "atoms'_Hirshfeld_moments_muB": [1.0], "moment_of_the_cell_muB": 1.0, "highest_filled_and_lowest_empty_level_on_the_mesh_from_the_vacuum_eV": [-3.87, -2.85]}}, "free_atom's_unpaired_electrons": {"r²SCAN+rVV10": 3.0, "PBEsol": 3.0, "rev-vdW-DF2": 3.0, "HSE06+D3(BJ)": 3.0}, "bulk_metal_cohesive_energy_eV": {"r²SCAN+rVV10": 7.58, "PBEsol": 8.38, "rev-vdW-DF2": 7.71}, "clean_slab_in_r²SCAN+rVV10": {"band_edges_from_the_vacuum_on_a_2x2_mesh_through_Gamma_eV": [-5.94, -0.5]}, "other_runs": "Those of the lone adatom, the clean slab and the other references are in this pair's record of two atoms, and each smaller cluster's in its own.", "notes_on_the_results": {"doubts": ["Under the flat cluster of 2, a slab atom over 4.5 Å away moved by 1.7 Å, so its energy may include a change of the surface itself.", "Under the flat cluster, a slab atom over 4.5 Å away moved by 1.6 Å, so its energy may include a change of the surface itself.", "Under the heaped cluster, a slab atom over 4.5 Å away moved by 1.2 Å, so its energy may include a change of the surface itself.", "With 2 Ir a reacted structure lies lower in r²SCAN+rVV10, so the intact ones that the energies use are only metastable."]}, "run_times": ["relaxations with a learned potential, and not DFT, 4 runs (123 atoms): 1 to 14 s each on one shared H100.", "search for a cluster's structures on the learned potential PET-MAD-S v1.6.0 (123 atoms): 1,090 s on 8 vCPUs (AMD EPYC).", "search for a cluster's structures on the learned potential PET-OMat-S v1.0.0 (123 atoms): 665 s on 8 vCPUs (Intel Xeon).", "r²SCAN+rVV10 points of a first look at a cluster, in the DFT code, 8 runs (123 atoms): 197 to 528 s each on 8 vCPUs (AMD EPYC 9755, Intel Xeon).", "r²SCAN+rVV10 points of a first look at a cluster (first steps chosen on PET-OMat-S v1.0.0, corrected to them), in the DFT code, 6 runs (123 atoms): 268 to 1,599 s each on 8 vCPUs (AMD EPYC, AMD EPYC 9755, Intel Xeon).", "r²SCAN+rVV10 points of a first look at a cluster (first steps chosen on PET-MAD-S v1.6.0, corrected to them), in the DFT code, 4 runs (123 atoms): 208 to 699 s each on 8 vCPUs (AMD EPYC, AMD EPYC 9755, Intel Xeon).", "r²SCAN+rVV10 points that relax a cluster (first steps chosen on PET-OMat-S v1.0.0, corrected to them), in the DFT code, 2 runs (123 atoms): 299 to 606 s each on 8 vCPUs (Intel Xeon).", "r²SCAN+rVV10 points that relax a cluster (first steps chosen on PET-MAD-S v1.6.0, corrected to them), in the DFT code, 2 runs (123 atoms): 370 to 1,526 s each on 8 vCPUs (AMD EPYC 9755, Intel Xeon).", "r²SCAN+rVV10 points that relax a cluster, in the DFT code, 5 runs (123 atoms): 222 to 442 s each on 8 vCPUs (AMD EPYC 9755, Intel Xeon).", "r²SCAN+rVV10 points that relax a cluster, with the search for lower states (first steps chosen on PET-OMat-S v1.0.0, corrected to them), in the DFT code (123 atoms): 1,134 s on 16 vCPUs (AMD EPYC 9755).", "r²SCAN+rVV10 points that relax a cluster, with the search for lower states, in the DFT code (123 atoms): 784 s on 16 vCPUs (Intel Xeon 6975P-C).", "PBEsol points that relax a cluster, with the search for lower states (first steps chosen on PET-OMat-S v1.0.0, corrected to them), in the DFT code (123 atoms): 644 s on 16 vCPUs (AMD EPYC).", "rev-vdW-DF2 points that relax a cluster, with the search for lower states (first steps chosen on PET-OMat-S v1.0.0, corrected to them), in the DFT code (123 atoms): 1,559 s on 16 vCPUs (AMD EPYC 9755).", "r²SCAN+rVV10 single points of a cluster lifted off its slab, with the search for lower states, in the DFT code, 2 runs (3 atoms): 286 to 507 s each on 8 vCPUs (Intel Xeon).", "PBEsol points that relax a cluster, with the search for lower states, in the DFT code (123 atoms): 737 s on 16 vCPUs (Intel Xeon).", "rev-vdW-DF2 points that relax a cluster, with the search for lower states, in the DFT code (123 atoms): 521 s on 16 vCPUs (Intel Xeon)."]}